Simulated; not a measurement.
{"reaction": "Nb(CH3)3Cl2 + H → Nb(CH2)(CH3)2Cl2 + H2", "what": "Abstraction in the gas: H takes H from C.", "about": "One reaction of two uncharged molecules in the gas. The first is a precursor for atomic layer or chemical vapour deposition, a fragment of one or the product of its earlier exchanges, and the other a co-reactant, etchant, by-product or radical that it may meet. Such reactions run where doses overlap, and are only analogues of those on a surface. The reaction was listed by rule, so the same pair may react faster in another way, and its molecules may never have been made. Each is taken as a monomer, though some, such as BH3 and many of Al's, dimerise. Formulas show which atoms are joined, and no multiple bonds.", "method": {"program": "PySCF 2.15.1, in Gaussian basis sets with density fitting. Elements beyond Kr have scalar-relativistic core potentials, and lighter ones no relativity.", "search": "The learned potential OrbMol-v2 searched each molecule's shapes, conformers and spins. It sought the path from random guesses with the bonds half made, and by drawing the free molecules together, and followed each saddle down on both sides. Isomers of one complex are taken to interconvert freely.", "structures": "The lowest few forms of each molecule and the lowest path's saddles were relaxed in ωB97X-D3(BJ), in def2-TZVP with def2-SVP on C and H. So were that path's intermediates, and the reactants' complex and the deepest one where the potential binds them by over 34 kJ/mol, in one whole spin. That functional also gave the harmonic vibrations (by finite differences), the dipoles, the Mayer bond orders and the Hirshfeld charges, whose free atoms are spherical, spin-restricted Hartree–Fock ones.", "energies": "Single points on those structures in def2-TZVPD, with no counterpoise correction. ωB97M-V is the main method, and each molecule has the spin that is lowest in it. Open shells are unrestricted, and so is a singlet saddle, pair's complex or molecule with a partly filled d shell, where ωB97X-D3(BJ) finds that lower. Those states were tested for stability only in that functional, from which the others start. The d⁰ molecules of Cr, Ru and Os were tested too, unless a doubt says otherwise, but are taken as open shells only where all four functionals prefer that by 8 kJ/mol or more, since exact exchange favours it. Other singlet molecules are restricted and untested. r²SCAN has no exact exchange, and usually puts barriers too low. Spin–orbit coupling is left out, but for the levels of free O, OH and halogen atoms, which are from separate first-order PBE0 runs in our DFT code.", "CCSD(T)": "On restricted Hartree–Fock orbitals with a frozen core, in def2-TZVPP, plus MP2's change on going to def2-QZVPP. It isn't extrapolated to a complete basis. Transition metals' outer s and p shells, and the d shells of Ga to Br and In to I, are correlated in these valence bases with no counterpoise correction, which overbinds their saddles and complexes (by up to 26 kJ/mol, or 39%, in a few tests in MP2).", "thermal_terms": "Ideal gases at 1 bar, of rigid rotors with unscaled harmonic vibrations, each in one conformer. The entropy of modes under about 100 cm⁻¹ is damped by Grimme's formula. All the methods share these terms.", "rates": "Transition-state theory from the free reactants over each saddle, with Eckart's tunnelling. That is in series with their meeting, as hard spheres 5 Å across, and with the products' parting, by detailed balance with such a meeting (or for a single product, with its falling apart at kT/h). They're forward rates, in the limit of high pressure, with any complex in a steady state. An error of 10 kJ/mol changes one eightfold at 300 °C. The shared entropies' error can be tenfold too, and isn't in the spread."}, "known_errors": ["Against measurements on small molecules, ωB97M-V missed three of our five marks. Its reaction enthalpies are off by 7 kJ/mol on average (8%) in 27 cases with no transition metal, which passed, and by 20 (24%) in 14 with one, which missed. Its 16 rates of abstraction are off threefold on average, which passed. Its 12 other rates are off twentyfold, and their changes between like cases by 106%, which missed. The worst are its only two of transition metals: Ti(NMe2)4 with NH3 is ten million times too slow, for no known reason, and Fe(CO)4 with H2, which changes spin, 20,000 times too fast. Its 20 activation energies are off by 7 kJ/mol (42%), which missed. In that order CCSD(T), which lacks that Ti case, is off by 6%, 16%, elevenfold, eightfold and 21%. Four more cases have no calculated rate. Nearly all the rates are of silanes and germanes, and none is of Mo, W, Ru, Rh or Ir, nor of an exchange between centres, a silylation, an addition to an oxo or a transfer of O.", "In 47 random cases with a rate, most of them small, a separate search from other random starts gave one over ten times higher in 1 (2%), by 300,000 times, and over ten times lower in 2.", "DFT refines only the potential's lowest saddle for a stage, unless that fails. "], "molecules": {"Nb(CH3)3Cl2": {"spin": "singlet", "reacting_bonds": ["C–H 1.10 Å, order 0.92"], "charges_e": ["Nb +0.79", "C -0.28"], "dipole_D": 0.05, "symmetry_number": 6}, "H": {"spin": "doublet", "dipole_D": 0.0, "symmetry_number": 1}, "Nb(CH2)(CH3)2Cl2": {"spin": "doublet", "charges_e": ["Nb +0.76"], "dipole_D": 0.62, "symmetry_number": 2}, "H2": {"spin": "singlet", "reacting_bonds": ["H–H 0.76 Å, order 1.00"], "dipole_D": 0.0, "symmetry_number": 2}}, "reaction_enthalpy_at_298_K_kJ_mol": {"ωB97M-V": -26.0, "PW6B95-D3(BJ)": -31.4, "PBE0-D3(BJ)": -24.2, "r²SCAN-D4": -43.0, "CCSD(T)": -28.5, "range": "18.8 kJ/mol, 61% of their mean size", "signs": "agree"}, "of_which_zero_point_kJ_mol": -7.7, "reaction_entropy_at_298_K_J_mol_K": 29.5, "ωB97M-V_reaction_free_energy_at_1_bar_kJ_mol": {"100 °C": -37.2, "200 °C": -40.7, "300 °C": -44.3, "400 °C": -48.0}, "paths": [{"whole_spin": "doublet", "tries": 208, "path": "The lowest found. A lower one may exist.", "stages": [{"saddle_between": "the reactants' complex and the products' complex, by descents in DFT", "imaginary_mode_cm-1": "1349i", "enthalpy_over_the_free_reactants_at_298_K_kJ_mol": {"ωB97M-V": 25.6, "PW6B95-D3(BJ)": 13.7, "PBE0-D3(BJ)": 10.1, "r²SCAN-D4": -6.9, "CCSD(T)": 25.7, "range": "32.6 kJ/mol, 199% of their mean size", "signs": "differ"}, "of_which_zero_point_kJ_mol": -5.6, "entropy_at_298_K_J_mol_K": -87.6, "parting": ["C–H 1.30 Å, order 0.50"], "forming": ["H–H 0.96 Å, order 0.46"], "charge_on_the_first_reactants_atoms_e": -0.01, "spin_on_them": 0.56, "structure_Å": "Nb 0.00 0.00 0.00; C 1.98 0.34 0.71; H 2.22 1.41 0.62; H 2.67 -0.22 0.05; H 2.11 0.01 1.75; C -1.51 1.42 0.37; H -2.30 1.48 -0.39; H -2.16 1.07 1.44; H -1.14 2.42 0.62; C -0.38 -1.67 -1.27; H -1.09 -1.36 -2.05; H 0.57 -1.95 -1.75; H -0.78 -2.53 -0.71; Cl 0.58 1.19 -1.92; Cl -0.52 -1.24 1.88; H -2.72 0.95 2.21"}], "lowest_complexes_found": [{"what": "the reactants' complex", "enthalpy_over_the_free_reactants_at_298_K_kJ_mol": {"ωB97M-V": 1.1, "PW6B95-D3(BJ)": -1.5, "PBE0-D3(BJ)": -1.6, "r²SCAN-D4": -2.3, "range": "3.4 kJ/mol, of values near zero", "signs": "too near zero to tell"}, "entropy_at_298_K_J_mol_K": -55.4, "parting": ["C–H 1.10 Å, order 0.92"], "forming": ["H–H 3.22 Å, order 0.00"], "charge_on_the_first_reactants_atoms_e": -0.03, "spin_on_them": 0.04}]}], "rates": {"°C": [100, 200, 300, 400], "log10_rate_constant_cm3_per_molecule_and_s": {"ωB97M-V": [-14.0, -13.3, -12.7, -12.3], "PW6B95-D3(BJ)": [-12.4, -12.0, -11.6, -11.4], "PBE0-D3(BJ)": [-11.9, -11.6, -11.3, -11.1], "r²SCAN-D4": [-10.0, -10.0, -10.0, -10.0], "CCSD(T)": [-14.0, -13.3, -12.7, -12.3], "range": [4.0, 3.3, 2.7, 2.3]}, "ωB97M-V_log10_chance_per_collision": [-5.3, -4.7, -4.1, -3.8], "ωB97M-V_limited_at_300_°C_by": "a saddle", "ωB97M-V_tunnelling_factor_at_the_highest_saddle": [3.5, 2.1, 1.7, 1.5]}, "doubts": ["Some of these results are doubtful; see the notes after them."], "notes_on_the_results": {"doubts": ["In ωB97X-D3(BJ) Nb(CH2)(CH3)2Cl2 has a doublet form at least 174 kJ/mol lower, in which a new C–C bond has formed, so it may not last."]}, "run_times": ["search over shapes, conformers and spins, with the learned potential OrbMol-v2, 3 runs (2 to 15 atoms): 12 to 43 s each on 4 vCPUs (AMD EPYC, Intel Xeon).", "ωB97X-D3(BJ) relaxations and vibrations, and single points in four functionals, in PySCF, 2 runs (14 to 15 atoms): 662 to 2,094 s each on 8 vCPUs (AMD EPYC, Intel Xeon).", "ωB97X-D3(BJ) relaxations and vibrations, and single points in four functionals, in PySCF, 2 runs (1 to 2 atoms): 3 to 8 s each on 4 vCPUs (AMD EPYC).", "search for a reaction's path, with the learned potential OrbMol-v2, 2 runs (16 atoms): 308 to 335 s each on 16 vCPUs (AMD EPYC).", "ωB97X-D3(BJ) saddle search and vibrations, and single points in four functionals, in PySCF (16 atoms): 2,859 s on 8 vCPUs (AMD EPYC).", "ωB97X-D3(BJ) relaxation of a complex, its vibrations, and single points in four functionals, in PySCF (16 atoms): 1,526 s on 8 vCPUs (AMD EPYC).", "CCSD(T) in a triple-zeta basis, and MP2 in that and a quadruple-zeta one, in PySCF, 2 runs (14 to 16 atoms): 8,591 to 14,544 s each on 32 vCPUs (AMD EPYC, Intel Xeon).", "CCSD(T) in a triple-zeta basis, and MP2 in that and a quadruple-zeta one, in PySCF (15 atoms): 2,659 s on 16 vCPUs (Intel Xeon).", "CCSD(T) in a triple-zeta basis, and MP2 in that and a quadruple-zeta one, in PySCF, 2 runs (1 to 2 atoms): 2 to 4 s each on 4 vCPUs (AMD EPYC)."]}